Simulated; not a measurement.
{"what": "One Ar atom of 75 eV hits fluorinated monoclinic HfO₂(-111), with 18.3 F per nm², along the normal, as an ion from a plasma would", "aimed_at": "a point 0.1 Å from the middle of the widest gap between the top atoms", "series": "Other records change one of the energy, the projectile, the angle, the aim and the surface.", "method": "Born–Oppenheimer dynamics on r²SCAN forces from plane-wave PAW DFT in VASP, at a cutoff of 400 eV, with the PAW files F_GW_new, Hf_sv_GW, O_GW_new and Ar_GW, the Γ point, Gaussian smearing of 0.08 eV and no dipole correction. Our script moved the atoms by velocity Verlet, with a varying time step. The slab was relaxed in r²SCAN, to forces of 0.04 eV/Å, and starts at rest, with no thermal or zero-point motion. The Ar arrives as a neutral atom with 75 eV far from the surface, and stands for an ion that has been neutralised on its way in. The atoms at the slab's back are on weak springs, with friction and a mass of at least 16 daltons, so that they take up the shock as a deep solid would. Atoms over 4.6 Å to the side of the first contact have a weaker friction, which takes up what would have spread sideways, unless the projectile has touched them or they're off their sites. Spin-polarised states are tried as atoms come loose. They're also tried every 70 steps while a bond is broken. From 418 fs on, up to 32 more trials come every four steps while a recoil of B, C, N, O, S, Se, Mo or W that has been torn from its bonds has no moment, or has come back with a high spin (when a lower one is tried), and up to 20 of them every ten steps while a bond is broken and there's no spin. A torn recoil counts as loose. If a trial's state is lower, and the atom or group that gains the moment is loose, that gets the difference back as motion, having been pulled back by too high a state. Otherwise the difference is lost. Whatever comes clear of the slab is taken out of the cell, and its energy is corrected for the rest of its way by calculating it and the slab apart. The run ends 60 fs after the last atom had 1 eV or was on its way out, or at a limit of time or steps. It goes on for up to 510 fs after the hardest collision while a halogen, or a projectile heavier than He, is driven in and most of the energy is potential, since it may then rebound. If a bond has changed, an atom other than H is over 2 Å from its place, or the slab has gained or lost an atom, it's then relaxed with its back held, which is a sudden quench. In the energy's account and the table of steps, what can't get away counts as it was when taken out.", "surface": "The slab was cut from the bulk crystal, with 3 trilayers, of which the lowest is held. Some of the top layer's O were each exchanged for two F, at places that were sought with the learned potential PET-MAD and ranked in r²SCAN+rVV10. That layer is an oxyfluoride, with about a quarter of the F below the surface. Its back has the same ending, which is held too. The cell is Hf₃₆O₄₈F₄₈, over 131 Å², and 10.8 Å thick. Here only 45 atoms count as its back, and the rest are free.", "known_errors": "This is one trajectory, and no yield or mean. The first collision changes smoothly with the aim and the energy, but what leaves and what damage stays can change wholly with a shift of a few tenths of an Å, as a real surface's vibrations would bring. The surface is undamaged, where one under a plasma is soon disordered. The electrons stay in their ground state, so an ion's neutralisation energy and any heating of the electrons are left out. Along the part of its path that lies no more than 1 Å outside the slab, Lindhard and Scharff's formula puts the projectile's loss to them at 4.5 eV (6% of its energy), which is only a rough guide for so slow an atom, and ignores the slab's gap, which should lessen it. The usual cells' sizes and frictions were tested with the learned potential NEP89 and a ZBL repulsion, on 780 impacts of Ar at 25 to 75 eV on 13 surfaces, against cells of about 800 to 1,500 atoms, which for the amorphous ones were wider but no deeper. The projectile's fate was the same in 97%, and the energy that it kept differed by a mean 0.4% of the impact's. Where either cell lost an atom off its top, both lost as many in about 70%. The counts of broken bonds differed by 28% of their mean. This sort of impact hasn't been checked against measurements.", "doubts": ["Some of these results are doubtful; see the notes after them."], "depths": "Depths count down from the host's top, which is the highest atom of its own elements in the slab at rest, outside any loose molecule, and are negative above that. Bonds are judged by distance.", "first_atoms_near_the_line_of_flight_in_r²SCAN": [{"atom": "F", "depth_Å": -0.96, "off_the_line_by_Å": 1.73, "bonded_to": "2 Hf", "its_shortest_bond_Å": 2.0, "Bader_charge_e": -0.71}, {"atom": "F", "depth_Å": -0.33, "off_the_line_by_Å": 1.85, "bonded_to": "3 Hf", "its_shortest_bond_Å": 2.05, "Bader_charge_e": -0.75}, {"atom": "Hf", "depth_Å": 0.48, "off_the_line_by_Å": 0.35, "bonded_to": "3 O and 4 F", "its_shortest_bond_Å": 1.96, "Bader_charge_e": 2.69}, {"atom": "O", "depth_Å": 0.09, "off_the_line_by_Å": 1.71, "bonded_to": "3 Hf", "its_shortest_bond_Å": 1.96, "Bader_charge_e": -1.25}], "the_trajectory_in_r²SCAN": {"fs": 517, "steps": 223, "the_projectile's_greatest_depth_Å": -0.65, "its_closest_approaches_Å": {"F": 1.51, "Hf": 1.31, "O": 1.87}, "falls_to_a_lower_electronic_state": ["0.44 eV at 142 fs, of which 0.25 went back into motion"], "what_came_clear": [{"what": "Ar", "through": "the top", "clear_after_fs": 67, "kinetic_energy_far_away_eV": 18.15, "degrees_from_the_normal": 25, "turned_by_degrees": 155, "cost_of_the_rest_of_its_way_when_taken_out_eV": 0.02}, {"what": "F", "through": "the top", "clear_after_fs": 178, "from_depths_Å": [-1.2], "lacks_along_the_normal_to_get_away_eV": 0.26, "kinetic_energy_sideways_eV": 0.51, "cost_of_the_rest_of_its_way_when_taken_out_eV": 0.49}], "greatest_kinetic_energy_of_one_of_the_slab's_atoms_eV": {"O": {"in_the_trajectory": 1.44, "from_a_head-on_collision_of_two_free_atoms": 61.26}, "Hf": {"in_the_trajectory": 27.76, "from_a_head-on_collision_of_two_free_atoms": 44.83}, "F": {"in_the_trajectory": 15.7, "from_a_head-on_collision_of_two_free_atoms": 65.53}}, "where_the_energy_is_at_the_end_eV": {"the_motion_of_all_that_left": 18.89, "the_motion_of_all_that_stayed": 9.33, "potential_energy": 20.3, "taken_up_by_friction": 27.09, "lost_in_changes_of_electronic_state": 0.19, "lost_by_the_total's_error": -0.8}, "some_steps": {"columns": ["fs", "the projectile's depth, Å", "its kinetic energy, eV", "its nearest atom, Å", "the slab's kinetic energy, eV", "the potential energy, eV"], "rows": [[0.7, -3.9, 75.03, "F 3.41", 0.0, -0.03], [4.1, -3.25, 75.01, "F 2.87", 0.0, -0.01], [7.5, -2.6, 74.61, "F 2.39", 0.0, 0.39], [11.0, -1.95, 72.48, "F 2.02", 0.07, 2.44], [14.5, -1.31, 62.88, "Hf 1.82", 0.66, 11.36], [19.5, -0.67, 10.31, "Hf 1.31", 10.75, 54.44], [25.5, -0.89, 32.77, "F 1.91", 31.44, 10.95], [36.9, -1.76, 18.91, "F 1.77", 39.48, 16.86], [44.3, -2.39, 18.45, "F 2.57", 35.74, 21.07], [51.9, -3.04, 18.32, "F 3.31", 32.35, 24.39], [65.8, -4.23, 18.17, "F 4.09", 27.39, 28.58], [107.9, null, null, null, 21.42, 32.15], [483.7, null, null, null, 10.28, 20.53]]}}, "the_hardest_collision": {"about": "The step with the greatest force on the projectile, before anything had left. Its potential energy counts from the slab at rest and the projectile far away, and is a single point in each method on r²SCAN's structures.", "fs": 19.5, "depth_Å": -0.67, "nearest_atom": "Hf", "distance_Å": 1.31, "r²SCAN_force_eV_per_Å": 187.4, "the_projectile's_kinetic_energy_eV": 10.31, "potential_energy_eV": {"r²SCAN": 54.44, "r²SCAN+rVV10": 54.22, "PBEsol": 53.02, "RPBE": 55.4, "HSE06": 54.27}, "the_methods'_spread": "2.38 eV, which is 3% of the impact's energy"}, "afterwards": {"about": "The slab was relaxed in r²SCAN to forces of 0.06 eV/Å, which can leave a few tenths of an eV of strain. The lasting energy is that of this slab, and of each atom or group that was taken out, relaxed and at rest, over the untouched slab's and the free projectile's. The other methods' are single points on r²SCAN's structures.", "lasting_energy_eV (negative is downhill)": {"r²SCAN+rVV10": 9.68, "PBEsol": 9.5, "RPBE": 8.09}, "methods_on_its_sign": "they agree", "starting_places_with_no_like_atom_within_1_Å": "1 O and 5 F", "net_moment_before_and_after_μB": [0.0, 1.0], "the_furthest_moves_of_over_1_Å": ["F from -1.40 3.60 0.89 to -3.96 1.79 -0.05", "F from -3.97 3.09 0.96 to -3.30 5.79 0.87", "F from 1.63 -0.59 0.96 to 3.87 -1.24 2.47", "F from -4.24 1.45 -0.72 to -6.26 2.52 0.70", "F from 2.30 0.29 -1.08 to 1.69 -0.29 1.12", "F from 1.82 -4.99 0.64 to 1.94 -2.78 1.33", "F from 5.38 2.06 0.33 to 5.51 0.95 -1.34", "O from 4.76 0.27 -1.43 to 2.92 0.02 -1.00", "F from 3.25 -2.68 1.19 to 4.36 -3.44 1.12"]}, "starting_structure": {"about": "36 atoms at and beneath the first contact, relaxed in r²SCAN. All places are in Cartesian Å, with x and y from the aim, and z from the host's top. The line of flight crosses x = y = 0 at z = 0.00.", "cell": [[11.87, 0.0, 0.0], [-4.945, 11.033, 0.0], [0.0, 0.0, 24.8]], "r²SCAN_gap_on_these_k-points_eV": 5.22, "atoms": ["F 1.06 4.06 1.78", "F 0.40 -3.29 1.78", "F -2.35 0.99 1.19", "F 3.25 -2.68 1.19", "F 1.63 -0.59 0.96", "F -1.40 3.60 0.89", "F 4.21 -0.08 0.89", "F -2.06 -3.76 0.89", "F 2.48 2.37 0.64", "F -3.79 -1.31 0.64", "F -0.89 -1.62 0.33", "Hf 0.72 3.54 0.00", "Hf 0.06 -3.81 0.00", "O -0.11 1.71 -0.09", "Hf -2.20 2.15 -0.29", "Hf 3.40 -1.53 -0.30", "Hf 0.31 -0.16 -0.48", "F -4.24 1.45 -0.72", "F 1.37 -2.23 -0.73", "Hf -2.65 -1.68 -0.98", "Hf 3.62 2.00 -0.98", "F 2.30 0.29 -1.08", "O -1.76 0.18 -1.21", "O -1.50 -3.41 -1.43", "O -0.84 3.94 -1.43", "O 1.87 2.79 -1.71", "O -4.40 -0.89 -1.71", "O 0.31 -0.57 -2.42", "O -2.49 2.14 -2.73", "O 3.12 -1.54 -2.73", "O -2.36 -1.59 -3.07", "Hf -1.39 0.37 -3.35", "O -0.10 1.92 -3.54", "O 0.08 -3.02 -3.78", "Hf 1.38 -1.47 -3.97", "O 2.35 0.49 -4.25"]}, "notes_on_the_results": {"doubts": ["The F that was too slow to get away was taken out all the same, so the slab afterwards lacks it."]}, "run_times": ["r²SCAN relaxation in VASP (132 atoms): 1,731 s on 32 vCPUs (AMD EPYC).", "single points of a free atom or molecule in VASP, in several spin states (r²SCAN), 2 runs (1 atoms): 32 to 80 s each on 16 vCPUs (AMD EPYC).", "a leg of a r²SCAN trajectory in VASP, 12 runs (133 atoms): 2,633 to 14,427 s each on 32 vCPUs (AMD EPYC, Intel Xeon).", "single points in VASP (r²SCAN, r²SCAN+rVV10, PBEsol, RPBE), 3 runs (131 to 133 atoms): 383 to 973 s each on 32 vCPUs (AMD EPYC).", "single points of a free atom or molecule in VASP, in several spin states (r²SCAN, r²SCAN+rVV10, PBEsol, RPBE), 2 runs (1 atoms): 54 to 267 s each on 16 vCPUs (AMD EPYC).", "r²SCAN relaxation in VASP, after an impact (131 atoms): 6,491 s on 32 vCPUs (AMD EPYC).", "r²SCAN single point in VASP, with Bader's charges by critic2 (132 atoms): 262 s on 32 vCPUs (AMD EPYC).", "single points in VASP (r²SCAN, HSE06), 2 runs (132 to 133 atoms): 2,343 to 2,872 s each on 32 vCPUs (AMD EPYC).", "single points of a free atom or molecule in VASP, in several spin states (r²SCAN, HSE06) (1 atoms): 52 s on 16 vCPUs (AMD EPYC)."]}